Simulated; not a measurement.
{"property": "the segregation of a surface solute to a step, and its effect on the step's energy", "crystal": "bcc Mo", "terrace": "(110)", "step": "the step along [1-11]", "guest": "W", "series": ["Solutes at the step along [1-11] on Mo(110), by the guest", "W as a solute at steps, by the surface and its step"], "method": "Plane-wave PAW DFT in VASP 6.6.1, in r²SCAN+rVV10, PBEsol and RPBE, with the datasets Mo_pv and W_sv (made for PBE), a cutoff of 400 eV and 0.3 eV of first-order Methfessel–Paxton smearing, from which the energies are extrapolated to none. In rVV10, b is 11.95. PBEsol relaxed the atoms, keeping their symmetry, until no force passed 0.018 eV/Å, with rough real-space projectors and 8 k-points in the whole zone. Each method's energy is a single point on that structure, stretched to the method's own bulk lattice, on 18 k-points in PBEsol and as dense a mesh in the others. The guest began with 6 μB (shared over all its dataset's valence electrons) in every run, with collinear spins, from a density without spin. The guest's moment is that within its PAW sphere. There is no spin–orbit, zero-point or thermal term. No reconstruction was tried, though some real faces and edges have one. The slab is a (5 4 -1) vicinal face of 69 atoms, about 5 layers thick with its lowest 33 atoms held, whose terraces are 11.5 Å wide. It has one guest in each 8.1 Å along the steps. All sites share that cell and k-mesh, and the single points have a dipole correction.", "definitions": "The guest took the place of one Mo atom in the top layer: in the terrace's middle, in the step's edge, or in its foot, which is the lower terrace's first bare row. It was also added against the step, where the next row would begin, and in each sort of hollow in the terrace's middle. Those slabs have one more Mo atom, which is counted at the bulk metal's energy, as if it came from a kink. Deeper sites, kinks and pairs of guests weren't tried, and any of them may lie lower. The binding is the lowest energy in the terrace's middle less the lowest at the step, so a positive one means that the guest gathers at steps. The ratio of occupancies is the Boltzmann factor of that alone, for dilute guests in equilibrium. The change in the step's energy is for moving one guest from the terraces to each 8.1 Å of step. Distances are PBEsol's, with the edge and the terrace's plane taken at the unrelaxed sites, and neighbours' coordinates are along the step, across it towards the lower terrace, and up from the terrace. A change in the work function is from the clean slab's, is converged only to about 0.04 eV, and is left out where a run's density hadn't settled enough for that.", "known_errors": "This method missed our check against 30 observations of whether a guest gathers at steps, which asked it to beat always guessing steps. The sign of r²SCAN+rVV10's binding was right in 27 of the 29 that it was run on, and PBEsol's and RPBE's in 28 of 30, exactly as many as by that guess. Every wrong sign was that of a binding within about 0.06 eV of zero, and r²SCAN+rVV10's for Fe in Pt compared unlike magnetic states. The test is weak: only two of the observed guests stay on terraces, several were seen as rows and not as single atoms, and it doesn't test the binding's size. Those counts are for our usual k-mesh. On a denser one, r²SCAN+rVV10's binding of S on Cu(100) goes from just under zero to 0.02 eV, which makes that sign wrong too. The cell's size is the largest numerical error that we found. In PBEsol tests of guests on Cu, Mo and Ru, terraces about 1.5 times as wide moved the binding by 0.01 to 0.12 eV, which is 5 to 40% of those over 0.1 eV. From five to seven layers, that of Cu in Mo ranged from 0.30 to 0.35 eV. From five to eight, that of In in Cu fell from 0.13 to 0.09 eV, though on a denser k-mesh only from 0.11 to 0.10. Denser meshes moved four guests' bindings by at most 0.02 eV (17%), but that of S on a thinner slab of Cu(100) from 0.03 to 0.06 eV. For 40 guests on Cu and Ag that we chose for their sensitivity to the mesh, one 1.4 times as dense each way as our usual one moved the bindings by a median of 0.03 eV and by at most 0.05 eV, and those over 0.1 eV by 4 to 30%. On Al, a mesh 1.7 times as dense each way as our usual one moved them by up to 0.05 eV, which took that of Ag from 0.25 to 0.20 eV (20%). Relaxing in each method moved those of In and O on Cu, which have no spin, by under 0.01 eV (5%). In r²SCAN+rVV10 it lowered that of Mo in Cu, whose moment differs between methods, by 0.03 eV (19%). Randomly moved starts found no lower site in four cases.", "binding_to_the_step_eV": {"r²SCAN+rVV10": 0.13, "PBEsol": 0.12, "RPBE": 0.13}, "agreement": "The methods agree on its sign, and their range is 12% of their mean.", "energies_relative_to_that_in_the_terrace_eV": {"in the edge": {"r²SCAN+rVV10": 0.14, "PBEsol": 0.13, "RPBE": 0.14}, "in the foot": {"r²SCAN+rVV10": -0.13, "PBEsol": -0.12, "RPBE": -0.13}, "added against the step": {"r²SCAN+rVV10": 1.0, "PBEsol": 0.95, "RPBE": 0.89}, "added on the terrace": {"r²SCAN+rVV10": 1.78, "PBEsol": 1.76, "RPBE": 1.54}}, "lowest_at_the_step": {"r²SCAN+rVV10": "in the foot", "PBEsol": "in the foot", "RPBE": "in the foot"}, "check_of_the_k_mesh": "On the relaxations' mesh, which is about 1.5 times as coarse each way, PBEsol's binding changes by +0 meV (0%), and its energies relative to the terrace by up to 62 meV. The values' own mesh usually errs by much less.", "log10_of_the_ratio_of_the_best_step_site's_occupancy_to_the_best_terrace_site's": {"25 °C": {"r²SCAN+rVV10": 2.3, "PBEsol": 2.0, "RPBE": 2.1}, "200 °C": {"r²SCAN+rVV10": 1.4, "PBEsol": 1.3, "RPBE": 1.3}, "400 °C": {"r²SCAN+rVV10": 1.0, "PBEsol": 0.9, "RPBE": 0.9}}, "change_in_the_step's_energy_at_this_coverage_meV_per_ang": {"r²SCAN+rVV10": -16, "PBEsol": -15, "RPBE": -15}, "clean_step_energy_from_thicker_slabs_meV_per_ang": {"r²SCAN+rVV10": 179, "PBEsol": 168, "RPBE": 142}, "sites": [{"site": 1, "place": "in the terrace", "nearest_atoms": "4 Mo beneath the surface at 2.63 to 3.06 Å and 6 Mo of the terrace at 2.69 to 3.14 Å", "above_the_terrace's_plane_ang": -0.1, "energy_relative_to_that_in_the_terrace_eV": {"r²SCAN+rVV10": 0.0, "PBEsol": 0.0, "RPBE": 0.0}, "change_in_the_work_function_eV": {"PBEsol": 0.02}, "moment_muB": {"r²SCAN+rVV10": 0.0, "PBEsol": 0.0, "RPBE": 0.0}, "neighbours_from_the_guest_ang": ["Mo -0.90 1.27 -2.12", "Mo 0.91 -1.28 -2.12", "Mo 0.94 2.52 0.00", "Mo -0.88 -2.56 0.02", "Mo 2.71 0.00 0.01", "Mo -2.71 -0.01 0.02", "Mo -1.81 -1.28 -2.11", "Mo 1.82 1.27 -2.11", "Mo -1.77 2.51 0.00", "Mo 1.83 -2.55 0.02"]}, {"site": 2, "place": "in the edge", "nearest_atoms": "2 Mo beneath the surface at 2.50 to 2.99 Å, 1 Mo of the foot at 2.63 Å, 1 Mo of the terrace at 2.63 Å and 2 Mo of the edge at 2.69 to 2.70 Å", "beyond_the_edge_ang": -0.11, "above_the_edge_ang": -0.17, "energy_relative_to_that_in_the_terrace_eV": {"r²SCAN+rVV10": 0.14, "PBEsol": 0.13, "RPBE": 0.14}, "change_in_the_work_function_eV": {"PBEsol": 0.04}, "moment_muB": {"r²SCAN+rVV10": 0.0, "PBEsol": 0.0, "RPBE": 0.0}, "neighbours_from_the_guest_ang": ["Mo 0.86 -1.16 -2.05", "Mo -0.92 1.43 -2.00", "Mo -0.90 -2.47 0.07", "Mo 2.69 0.01 0.02", "Mo -2.70 0.01 0.01", "Mo -1.86 -1.15 -2.04", "Mo 1.79 1.43 -1.99", "Mo 1.81 -2.46 0.07"]}, {"site": 3, "place": "in the foot", "nearest_atoms": "2 Mo of the edge at 2.63 to 3.03 Å, 2 Mo of the terrace at 2.69 to 3.08 Å, 2 Mo of the foot at 2.71 Å and 5 Mo beneath the surface at 2.72 to 3.13 Å", "beyond_the_edge_ang": 1.32, "above_the_edge_ang": -2.18, "energy_relative_to_that_in_the_terrace_eV": {"r²SCAN+rVV10": -0.13, "PBEsol": -0.12, "RPBE": -0.13}, "change_in_the_work_function_eV": {"PBEsol": 0.0}, "moment_muB": {"r²SCAN+rVV10": 0.0, "PBEsol": 0.0, "RPBE": 0.0}, "neighbours_from_the_guest_ang": ["Mo 0.92 -1.42 2.02", "Mo 0.93 2.52 -0.12", "Mo 2.71 0.00 0.01", "Mo -2.71 0.00 0.00", "Mo 0.87 -1.28 -2.23", "Mo -0.93 1.26 -2.23", "Mo -0.93 -2.58 -0.04", "Mo -1.79 -1.41 2.00", "Mo -1.78 2.51 -0.12", "Mo 1.78 1.26 -2.23", "Mo 1.78 -2.58 -0.04", "Mo -1.84 -1.28 -2.23"]}, {"site": 4, "place": "added against the step", "nearest_atoms": "1 Mo of the foot at 2.39 Å, 2 Mo of the terrace at 2.61 to 2.84 Å and 1 Mo of the edge at 2.67 Å", "beyond_the_edge_ang": 2.43, "above_the_edge_ang": -0.32, "energy_relative_to_that_in_the_terrace_eV": {"r²SCAN+rVV10": 1.0, "PBEsol": 0.95, "RPBE": 0.89}, "change_in_the_work_function_eV": {"PBEsol": -0.07}, "moment_muB": {"r²SCAN+rVV10": 0.0, "PBEsol": 0.0, "RPBE": 0.0}, "neighbours_from_the_guest_ang": ["Mo 0.71 -1.16 -1.96", "Mo -1.11 1.40 -1.90", "Mo -1.09 -2.43 0.16", "Mo 1.58 1.43 -1.88", "Mo 1.58 -2.47 0.16", "Mo -2.03 -1.09 -1.82"]}, {"site": 5, "place": "added on the terrace", "nearest_atoms": "4 Mo of the terrace at 2.40 to 2.78 Å", "above_the_terrace's_plane_ang": 1.71, "energy_relative_to_that_in_the_terrace_eV": {"r²SCAN+rVV10": 1.78, "PBEsol": 1.76, "RPBE": 1.54}, "change_in_the_work_function_eV": {"PBEsol": -0.33}, "moment_muB": {"r²SCAN+rVV10": 0.0, "PBEsol": 0.0, "RPBE": 0.0}, "neighbours_from_the_guest_ang": ["Mo -0.96 1.27 -1.79", "Mo 0.90 -1.31 -1.80", "Mo 1.73 1.26 -1.67", "Mo -1.80 -1.28 -1.69"]}], "clean_slab_in_PBEsol": {"work_function_eV": 4.45, "atom_of_the_terrace": {"neighbours_within_3.3_ang": 10, "filled_d_states'_centre_relative_to_the_Fermi_level_eV": -2.32}, "atom_of_the_foot": {"neighbours_within_3.3_ang": 12, "filled_d_states'_centre_relative_to_the_Fermi_level_eV": -2.53}, "atom_of_the_edge": {"neighbours_within_3.3_ang": 8, "filled_d_states'_centre_relative_to_the_Fermi_level_eV": -2.2}}, "bulk_lattices_ang": {"r²SCAN+rVV10": {"a": 3.149}, "PBEsol": {"a": 3.128}, "RPBE": {"a": 3.174}}, "run_times": ["r²SCAN+rVV10 fit of a bulk lattice, in VASP (1 atoms): 108 s on 16 vCPUs (AMD EPYC).", "PBEsol fit of a bulk lattice, in VASP (1 atoms): 34 s on 16 vCPUs (AMD EPYC).", "RPBE fit of a bulk lattice, in VASP (1 atoms): 27 s on 16 vCPUs (Intel Xeon).", "PBEsol relaxation of a slab, in VASP (23 atoms): 602 s on 16 vCPUs (AMD EPYC).", "PBEsol relaxation of a slab, in VASP, 5 runs (69 to 70 atoms): 1,791 to 6,558 s each on 32 vCPUs (AMD EPYC, Intel Xeon).", "PBEsol single point of a slab, in VASP, 7 runs (69 to 70 atoms): 595 to 4,099 s each on 32 vCPUs (AMD EPYC).", "r²SCAN+rVV10 single point of a slab, in VASP, 5 runs (69 to 70 atoms): 2,713 to 4,782 s each on 32 vCPUs (AMD EPYC).", "RPBE single point of a slab, in VASP, 5 runs (69 to 70 atoms): 2,205 to 3,114 s each on 32 vCPUs (AMD EPYC, Intel Xeon)."]}